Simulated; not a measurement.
{"formula": "Bi(SO4)F", "space_group": "Pnma", "property": "lattice thermal conductivity", "of": {"temperature_K": 300}, "method": {"name": "harmonic phonons by finite displacements in r²SCAN", "program": "Our DFT code for the forces and phonopy 4.13 for the interpolation, with our own scripts for the force constants and sums", "known_error": "In our tests of r²SCAN, 11 of 136 crystals with a measured structure had an imaginary mode, and in 7 crystals whose lowest mode was at 20i to 73i cm⁻¹, VASP's lay within 9 cm⁻¹ of it."}, "notes": ["Wavevectors q are in the reciprocal axes of the conventional cell.", "The vibrations are calculated without spin–orbit coupling, which can shift them with such heavy atoms.", "The remaining notes are on the crystal's structure and ground state.", "With spin–orbit coupling a gap in r²SCAN is usually too narrow, so it needn't be nearer the real one than the gap without."], "caution": "Some of these results are doubtful; see the notes after them.", "values": {"conductivity_W_per_m_K": null}, "structure": {"cell": {"a": 8.633, "b": 7.091, "c": 6.587}, "sites": [["Bi", "4c", 0.0591, 0.25, 0.1649], ["S", "4c", 0.4103, 0.25, 0.8173], ["O", "4c", 0.0216, 0.25, 0.5133], ["O", "4c", 0.25, 0.25, 0.8844], ["O", "8d", 0.058, 0.5841, 0.1832], ["F", "4c", 0.2913, 0.25, 0.3046]], "relaxed_in": "r²SCAN", "starting_structure": "a guess, made by putting other elements into another crystal's structure, and relaxing or resizing it with learned potentials"}, "ground_state": {"method": "r²SCAN", "program": "our DFT code", "energy_above_hull_meV_per_atom": 4, "magnetic_order": "none"}, "notes_on_the_results": {"notes": ["No conductivity was calculated, since the Boltzmann equation needs every phonon to be real.", "There are imaginary modes at 2 of the 8 wavevectors that were calculated. The lowest calculated mode is 33i cm⁻¹ at q = (0, 0, 1/2). It has 63% of its kinetic energy on O, 18% on F and 14% on Bi. O moves furthest. So the crystal would distort at 0 K, unless zero-point motion prevents it. Heat can make such a structure stable, which harmonic phonons can't show.", "The remaining notes are on the crystal's structure and ground state.", "Learned potentials relaxed some other structures of this formula and put them higher, and DFT didn't calculate them, so one may still be lower.", "Without spin–orbit coupling, a wide gap in r²SCAN of an oxide of Bi is typically within about 10% of the measured edge of absorption."]}, "run_times": {"this_property": ["Our DFT code, r²SCAN single point (28 atoms, 32 k-points): 22 s on 4 vCPUs (AMD EPYC).", "Our DFT code, r²SCAN single point, 109 runs: from 7 s (28 atoms, 32 k-points) to 46 s (56 atoms, 16 k-points) on 16 vCPUs (AMD EPYC), summing to 47 min.", "Our DFT code, r²SCAN DFPT permittivity and Born charges with their ground state (28 atoms, 24 k-points, further k-points of its own for the field's response): 36 s on 16 vCPUs (AMD EPYC).", "phonopy, phonon spectrum and thermal properties from given force constants (28 atoms): 5 s on 4 vCPUs (AMD EPYC).", "phonopy, phonon density of states from given force constants (28 atoms): 2 s on 4 vCPUs (AMD EPYC).", "Together these used 13 vCPU-hours."]}}